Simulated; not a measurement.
{"series": "Adsorption of the compounds MCl4 on Ge(100)-(2×1), with one OH and one H on each dimer, and every OH on the same side of the row", "what_changes": "the central atom M", "about": "These values are gathered from the members' own records, and the series may have further members that aren't given here. A pair of members is compared in the methods that have both. The methods disagree on it if two put it in opposite orders, each by more than any stated margin, and it's otherwise too close to tell if one is within that margin. Signs are counted likewise. A percentage is null where the mean size is within the margin. Agreement between methods doesn't show that they're right.", "quantities": [{"quantity": "adsorption energy, in eV", "methods_and_checks": ["Plane-wave PAW DFT, with one adsorbate in a periodic slab's cell. A learned potential proposed the poses, r²SCAN+rVV10 relaxed the best, and the other functionals took its lowest structure, which they relaxed again on metals and left as it was elsewhere, so another form may be lower in them. Each value is for the lowest structure found in which the adsorbate stays whole, counted from the clean slab and the free adsorbate, and is negative for binding. A member that reacted in every start, or in effect in its lowest structure, is missing. Reactions weren't searched for and no barrier was calculated, so a member with no remark on a lower product may be only metastable too. Members can also differ in their cell, as each one's coverage shows, and unlike surfaces in their slab's thickness and in how fully they're ended."], "members": [{"member": "SiCl4", "note": "0.8 per nm²; Si bonded to the surface's O at 1.72 Å, hydrogen-bonded; the search also met a lower product of a reaction, at -1.51 eV in r²SCAN+rVV10; its class is unchecked against measurements", "r²SCAN+rVV10": -0.51, "rev-vdW-DF2": -0.49, "RPBE-D3": -0.21, "HSE06-D3": -0.6, "ωB97M-V": -0.59}, {"member": "TiCl4", "note": "0.8 per nm²; Ti bonded to the surface's O at 2.08 Å, hydrogen-bonded; its class is unchecked against measurements", "r²SCAN+rVV10": -1.2, "rev-vdW-DF2": -1.04, "RPBE-D3": -0.97, "HSE06-D3": -1.28, "ωB97M-V": -1.27}, {"member": "ZrCl4", "note": "0.8 per nm²; Zr bonded to the surface's O at 2.31 Å; the search also met a lower product of a reaction, at -1.70 eV in r²SCAN+rVV10; its class is unchecked against measurements", "r²SCAN+rVV10": -1.63, "rev-vdW-DF2": -1.4, "RPBE-D3": -1.21, "HSE06-D3": -1.75, "ωB97M-V": -1.84}, {"member": "HfCl4", "note": "0.8 per nm²; Hf bonded to the surface's O at 2.26 Å; the search also met a lower product of a reaction, at -1.74 eV in r²SCAN+rVV10; its class is unchecked against measurements", "r²SCAN+rVV10": -1.66, "rev-vdW-DF2": -1.42, "RPBE-D3": -1.21, "HSE06-D3": -1.77, "ωB97M-V": -1.87}], "agreement": {"margin": 0.05, "all methods": {"on_each_member's_sign": {"agree": 4, "disagree": 0}, "on_each_pair's_order": {"agree": 5, "disagree": 0, "too_close_to_tell": 1}}, "rev-vdW-DF2 against r²SCAN+rVV10": {"on_each_member's_sign": {"agree": 4, "disagree": 0}, "on_each_pair's_order": {"agree": 5, "disagree": 0, "too_close_to_tell": 1}, "mean_difference": 0.162, "mean_absolute_difference_as_percent_of_the_mean_size": 13.0, "mean_absolute_difference_in_changes_between_members_as_percent_of_their_mean_size": 18.8}, "RPBE-D3 against r²SCAN+rVV10": {"on_each_member's_sign": {"agree": 4, "disagree": 0}, "on_each_pair's_order": {"agree": 5, "disagree": 0, "too_close_to_tell": 1}, "mean_difference": 0.35, "mean_absolute_difference_as_percent_of_the_mean_size": 28.0, "mean_absolute_difference_in_changes_between_members_as_percent_of_their_mean_size": 20.1}, "HSE06-D3 against r²SCAN+rVV10": {"on_each_member's_sign": {"agree": 4, "disagree": 0}, "on_each_pair's_order": {"agree": 5, "disagree": 0, "too_close_to_tell": 1}, "mean_difference": -0.1, "mean_absolute_difference_as_percent_of_the_mean_size": 8.0, "mean_absolute_difference_in_changes_between_members_as_percent_of_their_mean_size": 3.6}, "ωB97M-V against r²SCAN+rVV10": {"on_each_member's_sign": {"agree": 4, "disagree": 0}, "on_each_pair's_order": {"agree": 5, "disagree": 0, "too_close_to_tell": 1}, "mean_difference": -0.143, "mean_absolute_difference_as_percent_of_the_mean_size": 11.4, "mean_absolute_difference_in_changes_between_members_as_percent_of_their_mean_size": 14.2}}}]}